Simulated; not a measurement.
{"formula": "Pt(NO3)2", "space_group": "P2_1/c", "property": "effective masses", "method": {"name": "r²SCAN+rVV10 without spin–orbit coupling or phonons, as the bare bands' conductivity masses, averaged over each edge's carriers at 300 K", "program": "The DFT code and BoltzTraP2 26.3.1"}, "notes": ["The layers lie in the bc plane.", "A carrier's mass is the harmonic mean over directions.", "The distance to the next band is the least at one k-point, among the states within 0.1 eV of the edge.", "Spin–orbit coupling on its heavy atoms can change the masses markedly.", "Coordinates of k are in the reciprocal axes of the conventional cell.", "The remaining notes are on the crystal's structure and ground state.", "In our tests on compounds of Rh, Ir, Pd, Pt or Au with oxygen or a halogen, the gap in r²SCAN+rVV10 was typically 30 to 50% narrower than HSE06's, which may itself be too wide.", "With spin–orbit coupling a gap in r²SCAN+rVV10 is usually too narrow, so it needn't be nearer the real one than the gap without."], "caution": "Some of these results are doubtful; see the notes after them.", "structure": {"cell": {"a": 4.717, "b": 5.834, "c": 8.16, "beta": 107.43}, "sites": [["Pt", "2a", 0, 0, 0], ["N", "4e", 0.2938, 0.183, 0.3277], ["O", "4e", 0.038, 0.1906, 0.2107], ["O", "4e", 0.3242, 0.1911, 0.9606], ["O", "4e", 0.4989, 0.0682, 0.3169]], "relaxed_in": "r²SCAN+rVV10", "starting_structure": "a guess, made by putting other elements into another crystal's structure, and relaxing or resizing it with learned potentials"}, "values": {"electron_mass_mₑ": 2.2, "electron_masses_by_direction_mₑ": {"at 25° from the normal to the bc plane": 1.4, "along b": 2.8, "along [10−1]": 3.1}, "electron_mass_within_layers_mₑ": 2.7, "electron_density_of_states_mass_mₑ": 2.2, "effective_density_of_conduction_states_at_300_K_per_cm3": 8.3e+19, "conduction_bottom_at": "zone-boundary point k = (0.5, 0, 0)", "distance_to_the_next_conduction_band_eV": 0.07, "hole_mass_mₑ": 4.2, "hole_masses_by_direction_mₑ": {"at 5° from c": 2.6, "along b": 4.0, "at 5° from the normal to the bc plane": 12}, "hole_mass_within_layers_mₑ": 3.2, "hole_density_of_states_mass_mₑ": 6.0, "effective_density_of_valence_states_at_300_K_per_cm3": 3.7e+20, "valence_top_at": "zone-boundary point k = (0.5, 0, 0)", "distance_to_the_next_valence_band_eV": 0.07}, "ground_state": {"method": "r²SCAN+rVV10", "program": "dft", "energy_above_hull_meV_per_atom": 80, "magnetic_order": "none"}, "notes_on_the_results": {"notes": ["The remaining notes are on the crystal's structure and ground state.", "Learned potentials relaxed some other structures of this formula and put them higher, and DFT didn't calculate them, so one may still be lower."], "on_the_method": {"known_error": "We have no test on bands as narrow as its holes', whose masses depend strongly on the functional, and whose real carriers often hop as small polarons."}}, "run_times": {"this_property": ["r²SCAN+rVV10 single point with band energies, 5 runs (18 atoms, 54 k-points): from 7 s (bands at 78 k-points) to 14 s (bands at 288 k-points) on 16 vCPUs, summing to 56 s.", "BoltzTraP2, band interpolation and Boltzmann transport (18 atoms, 7 bands, 594 irreducible k-points): 8 s on 4 vCPUs (AMD EPYC).", "Together these used 15 vCPU-minutes."]}}